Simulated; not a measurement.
{"formula": "Ca2NbN3", "space_group": "C2/c", "property": "elastic stiffness", "method": {"name": "r²SCAN, from the stresses under strains of about 1% with the atoms relaxed, at 0 K", "program": "dft", "known_error": "In our tests of r²SCAN on semiconductors and insulators without moments, the bulk modulus was typically 6% from the measured one (167 crystals), and the shear modulus 4%, mostly too high (57)."}, "notes": ["The constants are the independent ones, in Voigt's notation, with x along a and y in the plane of a and b.", "The first three moduli are a polycrystal's, as Hill's means of Reuss's and Voigt's bounds, and they give the sound speeds and the Debye temperature. The hydrostatic bulk modulus is a single crystal's, in the limit of zero pressure. The minimum conductivity is Cahill's estimate of what vibrations alone would carry in the same solid fully disordered, at high temperature, and isn't the crystal's.", "An elastically stable crystal can still have unstable vibrations.", "The remaining notes are on the crystal's structure and ground state.", "The gap in r²SCAN is typically 20 to 30% too narrow, by our tests."], "caution": "Some of these results are doubtful; see the notes after them.", "structure": {"cell": {"a": 10.343, "b": 6.724, "c": 5.949, "beta": 116.94}, "sites": [["Ca", "8f", 0.1672, 0.0837, 0.0798], ["Nb", "4e", 0, 0.4195, 0.25], ["N", "4e", 0, 0.1332, 0.25], ["N", "8f", 0.1416, 0.4385, 0.0617]], "relaxed_in": "r²SCAN", "starting_structure": "a guess, made by putting other elements into another crystal's structure, and relaxing or resizing it with learned potentials"}, "values": {"bulk_modulus_GPa": 124, "shear_modulus_GPa": 53.7, "young_modulus_GPa": 141, "poisson_ratio": 0.31, "elastically_stable": true, "elastic_constants_GPa": {"C11": 263, "C12": 71.8, "C13": 59.0, "C22": 166, "C23": 116, "C33": 198, "C44": 35.1, "C55": 88.9, "C66": 85.6, "C15": -6.9, "C25": 24.2, "C35": -31.8, "C46": -27.8}, "density_g_per_cm3": 3.87, "hydrostatic_bulk_modulus_GPa": 124, "bulk_modulus_bounds_GPa": [124, 125], "shear_modulus_bounds_GPa": [40.2, 67.2], "universal_anisotropy_index": 3.4, "bulk_over_shear_modulus": 2.31, "young_moduli_along_x_y_z_GPa": [228, 70.2, 88.0], "linear_compressibilities_along_x_y_z_per_TPa": [2.37, 3.23, 2.48], "longitudinal_sound_speed_km_per_s": 7.11, "transverse_sound_speed_km_per_s": 3.72, "mean_sound_speed_km_per_s": 4.17, "debye_temperature_K": 499, "minimum_lattice_thermal_conductivity_W_per_m_K": 1.3}, "ground_state": {"method": "r²SCAN", "program": "dft", "energy_above_hull_meV_per_atom": 17, "magnetic_order": "none"}, "notes_on_the_results": {"notes": ["The crystal is so anisotropic that its polycrystal's shear modulus, and what follows from that, is only a rough guide.", "The remaining notes are on the crystal's structure and ground state.", "The crystal lies 17 meV per atom above another structure of this formula, one from our own calculations in space group Cc."]}, "run_times": {"this_property": ["r²SCAN relaxation in a fixed cell for the elastic constants, 9 runs (12 atoms, 105 k-points): from 8 s (1 step) to 17 s (5 steps) on 16 vCPUs (AMD EPYC), summing to 1.8 min."]}}